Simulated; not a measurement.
{"series": "Diffusion of Ag along grain boundaries of Ni (fcc)", "what_changes": "the boundary", "about": "These values are gathered from the members' own records, and the series may have further members that aren't given here. A pair of members is compared in the methods that have both. The methods disagree on it if two put it in opposite orders, each by more than any stated margin, and it's otherwise too close to tell if one is within that margin. Signs are counted likewise. A percentage is null where the mean size is within the margin. Agreement between methods doesn't show that they're right.", "quantities": [{"quantity": "activation energy in the easiest direction, in eV", "methods_and_checks": ["Each activation energy counts from the lowest state in its own cell, so a boundary that binds the mover can have a higher one than the crystal and still carry more. H, B, C, N and O were made to travel only as interstitials. This sort missed its lab check, of activation energies in metals. Differences between guests in one metal were off by 0.41 eV, or 148% of their measured size. Differences between metals' self-diffusion were off by 0.50 eV, or 54% of their measured size. Most guests' measurements are of the triple product, which includes segregation, and were compared with the route's top over the guest in the perfect crystal. The median of three of our higher-energy boundaries stood for a polycrystal. Each was taken in its easiest direction, though a real polycrystal needs the harder ones too."], "members": [{"member": "Σ9 (221)[1-10] symmetric tilt boundary"}, {"member": "Σ5 (310)[001] symmetric tilt boundary"}, {"member": "Σ5 (210)[001] symmetric tilt boundary"}]}, {"quantity": "segregation energy of the lowest state, in eV (negative where it's bound)", "methods_and_checks": ["Each activation energy counts from the lowest state in its own cell, so a boundary that binds the mover can have a higher one than the crystal and still carry more. H, B, C, N and O were made to travel only as interstitials. This sort missed its lab check, of activation energies in metals. Differences between guests in one metal were off by 0.41 eV, or 148% of their measured size. Differences between metals' self-diffusion were off by 0.50 eV, or 54% of their measured size. Most guests' measurements are of the triple product, which includes segregation, and were compared with the route's top over the guest in the perfect crystal. The median of three of our higher-energy boundaries stood for a polycrystal. Each was taken in its easiest direction, though a real polycrystal needs the harder ones too."], "members": [{"member": "Σ9 (221)[1-10] symmetric tilt boundary"}, {"member": "Σ5 (310)[001] symmetric tilt boundary"}, {"member": "Σ5 (210)[001] symmetric tilt boundary"}]}, {"quantity": "activation energy in the easiest direction less the perfect crystal's, in eV", "methods_and_checks": ["Each activation energy counts from the lowest state in its own cell, so a boundary that binds the mover can have a higher one than the crystal and still carry more. H, B, C, N and O were made to travel only as interstitials. This sort missed its lab check, of activation energies in metals. Differences between guests in one metal were off by 0.41 eV, or 148% of their measured size. Differences between metals' self-diffusion were off by 0.50 eV, or 54% of their measured size. Most guests' measurements are of the triple product, which includes segregation, and were compared with the route's top over the guest in the perfect crystal. The median of three of our higher-energy boundaries stood for a polycrystal. Each was taken in its easiest direction, though a real polycrystal needs the harder ones too."], "members": [{"member": "Σ9 (221)[1-10] symmetric tilt boundary"}, {"member": "Σ5 (310)[001] symmetric tilt boundary"}, {"member": "Σ5 (210)[001] symmetric tilt boundary"}]}, {"quantity": "activation energy of that mover's dilute flux in the easiest direction less the perfect crystal's, in eV (with the segregation energy counted)", "methods_and_checks": ["Each activation energy counts from the lowest state in its own cell, so a boundary that binds the mover can have a higher one than the crystal and still carry more. H, B, C, N and O were made to travel only as interstitials. This sort missed its lab check, of activation energies in metals. Differences between guests in one metal were off by 0.41 eV, or 148% of their measured size. Differences between metals' self-diffusion were off by 0.50 eV, or 54% of their measured size. Most guests' measurements are of the triple product, which includes segregation, and were compared with the route's top over the guest in the perfect crystal. The median of three of our higher-energy boundaries stood for a polycrystal. Each was taken in its easiest direction, though a real polycrystal needs the harder ones too."], "members": [{"member": "Σ9 (221)[1-10] symmetric tilt boundary"}, {"member": "Σ5 (310)[001] symmetric tilt boundary"}, {"member": "Σ5 (210)[001] symmetric tilt boundary"}]}]}